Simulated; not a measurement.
{"formula": "Cs2Sb2O5", "space_group": "P1", "property": "band gap", "method": {"name": "HSE06, without phonons or spin–orbit coupling, but for the values that name the coupling", "program": "dft", "known_error": "In our tests on crystals other than halides to which it gave 4 to 6 eV, HSE06 missed 14 measured band gaps by 0.4 eV on average, nearly always too narrow, and 28 edges of absorption by as much, either way."}, "notes": ["HSE06's band edges were sought on its k-mesh, at points where the ground state's bands lie at or near their edges, and where its own levels pointed to a narrower gap. So a place that symmetry doesn't fix is usually taken from those bands, and is only rough.", "The change that spin–orbit coupling makes to the gap is from HSE06 made self-consistent with it.", "Coordinates of k are in the reciprocal axes of the conventional cell."], "caution": "The crystal's structure or ground state is in some doubt; see the notes after the results.", "structure": {"cell": {"a": 5.51, "b": 7.024, "c": 6.793, "alpha": 61.77, "beta": 70.68, "gamma": 63.67}, "sites": [["Cs", "1a", 0, 0, 0], ["Cs", "1a", 0.2176, 0.2833, 0.3035], ["Sb", "1a", 0.4138, 0.5639, 0.6015], ["Sb", "1a", 0.7716, 0.7373, 0.7112], ["O", "1a", 0.0751, 0.4621, 0.8344], ["O", "1a", 0.0899, 0.8516, 0.5184], ["O", "1a", 0.5117, 0.5534, 0.8645], ["O", "1a", 0.5838, -0.0389, 0.8322], ["O", "1a", 0.6647, 0.7788, 0.4447]], "relaxed_in": "r²SCAN", "starting_structure": "a guess, made by putting other elements into a known structure and scaling its cell"}, "values": {"band_gap_eV": 4.68, "gap_type": "indirect", "valence_top_at": "near k = (0.19, 0.43, −0.18)", "conduction_bottom_at": "zone-boundary point k = (0, 0, 0.5)", "least_direct_gap_eV": 4.83, "least_direct_gap_at": "zone-boundary point k = (0, 0, 0.5)", "band_gap_with_spin_orbit_eV": 4.65, "least_direct_gap_with_spin_orbit_eV": 4.82}, "ground_state": {"method": "r²SCAN", "program": "dft", "energy_above_hull_meV_per_atom": 31, "band_gap_eV": 3.88, "band_gap_with_spin_orbit_eV": 3.85, "magnetic_order": "none"}, "notes_on_the_results": {"notes": ["The remaining notes are on the crystal's structure and ground state.", "The crystal's relaxation moved far from the starting structure."]}, "run_times": {"this_property": ["HSE06 single point with band energies, 2 runs (9 atoms): 21 s (3×3×3 k-mesh, bands at 2 k-points) and 28 s (36 k-points, bands at 9 k-points) on 16 vCPUs (Intel Xeon).", "HSE06+SOC single point with band energies (9 atoms, 3×3×3 k-mesh, bands at 2 k-points): 45 s on 16 vCPUs (AMD EPYC).", "Together these used 25 vCPU-minutes."]}}